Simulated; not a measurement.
{"material": "Fm-3m Yb(111) on R-3m Bi₂Te₂Se(0001)", "family": "metals on semiconductors and insulators", "design": {"substrate": "Bi2Te2Se", "film": "Yb", "fit": 1}, "method": "One abrupt interface between two stoichiometric slabs in vacuum, at 0 K, with the film strained to the substrate. Indices are on the axes of each space group's standard setting. Each crystal was relaxed beforehand in r²SCAN+rVV10 in VASP. The learned potential PET-MAD ranked its faces and endings, and with D3 chose the arrangement, and but for magnetic metals and some other magnets set the film's thinning and inner displacements and each slab's far face, which DFT holds as they are. r²SCAN+rVV10 in our DFT code (PAW, 480 eV, dipole correction) relaxed up to 6 Å on each side of the interface, and the same atoms of each slab alone, for up to three pairs of endings. The values are those of the pair with the highest work of separation less the cost of its two cuts, which is the potential's less what the bare slabs gain in DFT. Band edges are those of the unstrained bulk crystals in HSE06, plus any spin–orbit shift, lined up by the atoms' potentials in each slab's middle, and followed to the interface along any field there. The spin–orbit shifts of Bi₂Te₂Se are HSE06's own, on that build. They're how far the whole zone's edges move, against the mean potential, when the coupling is turned on.", "check_against_measurements": {"summary": "The barriers were compared with published measurements on 249 pairs, whatever face was measured and with a pair's two barriers related by its measured gap, and were 0.45 eV off for electrons and 0.53 for holes (root mean square), with the largest misses on wide gaps. Their differences between two substrates under one metal beat predicting none, though for electrons only narrowly without the gaps of over 5 eV, but those between two metals on one substrate didn't: they were 0.44 eV off against 0.38, though 70% of those measured at 0.2 eV or more had the right sign. The works were compared with those of 62 pairs, mostly from liquid drops on ceramics or glass and then raised by 28% (the median by which the solid metals' calculated surface energies exceed their liquids' measured surface tensions), and were 0.76 J/m² too high on average, most of all on nitrides, SiC and diamond, and their differences were worse than predicting none (1.04 against 0.54 J/m²). The dipole is unchecked. Where two metals' barriers were calculated to differ by 0.65 eV or more, the measured difference was typically a third of that, so a ranking of metals is the calculation's, and may not hold in real contacts. The 25 electron barriers that were calculated at 0.6 eV or less, with 1.5 eV or more for holes, were 0.5 eV too low on average. About a fifth of the library was added after this comparison: most of its magnets, ordered alloys and semimetals, every crystal of over 24 atoms, and those with Pr, Nd or a noble gas. Eleven electron barriers with those metals, seven of them Cr's, were then 0.77 eV off, or 0.43 without Cr on BN, which was 2.2 eV too low. Three more were stopped unfinished.", "properties": {"electron barrier": {"bar": "missed, with an error in a change of substrate of 0.63 eV, against a bar of 0.40 and 1.31 for predicting no change", "least_change_taken_as_resolved": "0.65 eV"}, "hole barrier": {"bar": "missed, with an error in a change of substrate of 0.80 eV, against a bar of 0.40 and 1.71 for predicting no change", "least_change_taken_as_resolved": "0.8 eV"}}, "failed": {"a barrier's change between two metals on one substrate": "an error of 0.44 eV, against a bar of 0.40 and 0.38 for predicting no change", "work of separation": "an error in a change of 1.04 J/m², against a bar of 0.45 and 0.54 for predicting no change"}}, "known_limit": "Against measurements of liquid metals on crystals with a gap, this method's works of separation did worse than predicting no change. They are those of ideal, clean faces, and can be many times the measured ones, above all on diamond, SiC and nitrides. Our DFT code often warns that a k-mesh, which is shifted off Γ, lacks the crystal's symmetry. For 107 bulk crystals with that warning, the HSE06 gaps were within 0.1 eV of VASP's. Its effect on the slabs is untested.", "warnings": ["Nothing tests how far the two crystals would react in time, or whether this interface could be grown. Other faces, endings or oxygen contents can give very different values."], "caution": "Some of these results are doubtful; see the notes after them.", "substrate": {"formula": "Bi2Te2Se", "space_group": "R-3m", "lattice_lengths_A": null, "face": "(0001)", "cells_in_the_ending": 1, "outer_planes_before_relaxing": "Te, Bi at 1.8 Å", "on_the_relaxed_bare_face": "each element's outermost atom lies at a depth of 0.0 Å for Te, 1.8 Å for Bi and 3.6 Å for Se", "hse06_gap_eV": 0.24, "r2scan_rvv10_gap_without_spin_orbit_coupling_eV": 0.54, "spin_orbit_coupling_included": true, "bare_ionisation_energy_eV": 5.41, "bare_electron_affinity_eV": 5.17}, "film": {"formula": "Yb", "space_group": "Fm-3m", "lattice_lengths_A": null, "face": "(111)", "cells_in_the_ending": 1, "outer_planes_before_relaxing": "Yb, Yb at 3.1 Å", "note": "The lattice lengths are the unstrained crystal's, and the bare levels the strained film's.", "bare_work_function_eV": 2.86}, "fit": null, "values": {"electron_barrier_eV": null, "hole_barrier_eV": null, "work_of_separation_J_per_m2": 1.23, "shortest_distance_across_A": 3.02, "interface_dipole_eV": null}, "standard_errors": {"electron_barrier_eV": null, "hole_barrier_eV": null, "interface_dipole_eV": null}, "definitions": {"electron_barrier_eV": "The substrate's conduction edge less the Fermi level.", "hole_barrier_eV": "The Fermi level less the substrate's valence edge.", "work_of_separation_J_per_m2": "The energy to part the interface into two relaxed slabs, with the film still strained.", "shortest_distance_across_A": "The shortest distance between an atom of the substrate and one of the film.", "interface_dipole_eV": "How far joining raises the film's levels against the substrate's, from where a common vacuum level puts them.", "standard_errors": "Rough allowances for tied endings, a field in a slab, charge in r²SCAN's bands or a semimetal's gap on the k-mesh. They aren't statistical, and leave out the method's own error."}, "search": ["the learned potential PET-MAD, with D3's dispersion, relaxed 32 placings, and has a work of separation of 1.29 J/m² for this one", "Bi₂Te₂Se ends, before relaxing and in one cell of its face, in Te, Bi at 1.8 Å", "the potential has no spin, and was given Ca in place of Yb"], "other_endings": [], "bonding": "shortest distance across 3.02 Å (Yb–Te, the film's atom first); contacts within 1.17 times their covalent radii and 0.7 Å of both atoms' shortest: Yb–Te 14.5 per nm² at 3.02–3.19 Å", "structure": {"cell_A": [[0.0, 7.459, 0.0], [-6.459, -3.729, 0.0], [0.0, 0.0, 53.76]], "symbols": "Te Bi Se Bi Te Te Bi Se Bi Te Te Bi Se Bi Te Te Bi Se Bi Te Te Bi Se Bi Te Te Bi Se Bi Te Te Bi Se Bi Te Te Bi Se Bi Te Te Bi Se Bi Te Yb Yb Yb Yb Yb Yb Yb Yb Yb Yb Yb Yb Yb Yb Yb Yb", "substrate_atoms": 45, "positions_from_the_learned_potential_A": [[-4.3, 0.0, 6.88], [-2.15, 1.25, 8.63], [-4.3, 2.49, 10.48], [-0.0, 0.0, 12.32], [-2.15, 1.24, 14.08], [-4.31, 2.49, 17.18], [-0.0, 0.0, 18.94], [-2.15, 1.24, 20.79], [-4.31, 2.49, 22.63], [-2.15, 3.73, 24.39], [-2.15, 1.24, 27.5], [-4.31, 2.49, 29.26], [-4.27, -0.03, 31.19], [-2.17, 1.24, 32.88], [-4.32, 2.49, 34.88], [-6.45, 3.73, 6.88], [-4.3, -2.48, 8.63], [-6.45, -1.24, 10.48], [-2.15, 3.73, 12.32], [-4.31, -2.49, 14.08], [-6.46, -1.24, 17.18], [-2.15, 3.73, 18.94], [-4.31, -2.49, 20.79], [-0.0, 2.49, 22.63], [-4.31, -0.0, 24.39], [-4.31, -2.49, 27.5], [-0.0, 2.49, 29.26], [-0.06, -0.02, 31.19], [-4.31, -2.49, 32.89], [-0.02, 2.49, 34.85], [-2.14, 3.73, 6.88], [-6.45, 1.25, 8.63], [-2.15, -1.24, 10.48], [-4.31, 0.0, 12.32], [-0.0, 4.97, 14.08], [-2.15, -1.24, 17.18], [-4.31, 0.0, 18.94], [-0.0, 4.97, 20.79], [-2.15, -1.24, 22.63], [-0.0, -0.0, 24.39], [-6.46, 1.24, 27.5], [-2.15, -1.24, 29.26], [-2.16, 3.78, 31.2], [-0.01, 4.98, 32.88], [-2.15, 6.21, 34.72], [-2.19, 2.49, 46.88], [-0.04, 2.49, 43.71], [-1.1, 4.33, 40.55], [-2.17, 2.49, 37.22], [-2.19, -1.24, 46.88], [-0.04, 6.22, 43.71], [-1.09, 0.66, 40.55], [-2.19, -1.23, 37.74], [-5.42, 0.62, 46.88], [-3.27, 0.62, 43.71], [-4.34, 2.5, 40.4], [-5.44, 0.63, 37.22], [-5.42, -3.1, 46.88], [-3.27, 4.35, 43.71], [-4.37, -1.23, 40.55], [-5.41, -3.09, 37.23]], "relaxed_positions_A": [[-4.3, 0.0, 6.88], [-2.15, 1.25, 8.63], [-4.3, 2.49, 10.48], [0.0, 0.0, 12.32], [-2.15, 1.24, 14.08], [-4.31, 2.49, 17.18], [0.0, 0.0, 18.94], [-2.15, 1.24, 20.79], [-4.31, 2.49, 22.63], [-2.15, 3.73, 24.39], [-2.15, 1.24, 27.5], [-4.31, 2.49, 29.26], [-4.27, -0.05, 31.24], [-2.17, 1.27, 32.92], [-4.32, 2.49, 35.0], [-6.45, 3.73, 6.88], [-4.3, -2.48, 8.63], [-6.45, -1.24, 10.48], [-2.15, 3.73, 12.32], [-4.31, -2.49, 14.08], [-6.46, -1.24, 17.18], [-2.15, 3.73, 18.94], [-4.31, -2.49, 20.79], [0.0, 2.49, 22.63], [-4.31, 0.0, 24.39], [-4.31, -2.49, 27.5], [0.0, 2.49, 29.26], [-0.06, -0.01, 31.25], [-4.32, -2.51, 32.92], [-0.01, 2.49, 34.95], [-2.14, 3.73, 6.88], [-6.45, 1.25, 8.63], [-2.15, -1.24, 10.48], [-4.31, 0.0, 12.32], [0.0, 4.97, 14.08], [-2.15, -1.24, 17.18], [-4.31, 0.0, 18.94], [0.0, 4.97, 20.79], [-2.15, -1.24, 22.63], [0.0, 0.0, 24.39], [-6.46, 1.24, 27.5], [-2.15, -1.24, 29.26], [-2.14, 3.78, 31.24], [0.03, 4.97, 32.91], [-2.16, 6.21, 34.68], [-2.19, 2.5, 46.49], [-0.03, 2.5, 43.32], [-1.1, 4.33, 40.38], [-2.16, 2.47, 37.31], [-2.19, -1.23, 46.49], [-0.03, 6.23, 43.32], [-1.09, 0.66, 40.39], [-2.19, -1.23, 37.7], [-5.42, 0.63, 46.49], [-3.26, 0.63, 43.32], [-4.34, 2.5, 40.3], [-5.45, 0.63, 37.3], [-5.42, -3.1, 46.49], [-3.26, 4.36, 43.32], [-4.38, -1.22, 40.39], [-5.4, -3.07, 37.31]], "largest_force_eV_per_A": 0.02}, "notes_on_the_results": {"warnings": ["Spin–orbit coupling may close or invert Bi₂Te₂Se's gap, so its edges may be out by a few tenths of an eV.", "The Fermi level has reached r²SCAN's own conduction band, whose carriers hold it back, so the barriers are less sure. The edges are read just behind the relaxed atoms.", "The comparison with measurements had no search of the whole zone, and took every spin–orbit shift from r²SCAN, so it doesn't test how the edges of Bi₂Te₂Se are found here."], "why_null": "Values of electron_barrier_eV, hole_barrier_eV, interface_dipole_eV, lattice_lengths_A and fit that aren't known to be sound are left out."}, "run_times": ["structure search with the learned potential PET-MAD and D3 (61 atoms): 68 s on 16 vCPUs (AMD EPYC).", "r²SCAN+rVV10 potentials and edges of a bulk crystal in our DFT code (5 atoms): 8 s on 16 vCPUs (AMD EPYC).", "HSE06 band edges of a bulk crystal in our DFT code (5 atoms): 10 s on 16 vCPUs (AMD EPYC).", "r²SCAN+rVV10 relaxation of a slab in our DFT code, 2 runs (16 to 61 atoms): 211 to 2,557 s each on 16 vCPUs (AMD EPYC).", "r²SCAN+rVV10 single point of a slab in our DFT code, 2 runs (16 to 61 atoms): 212 to 1,266 s each on 16 vCPUs (AMD EPYC, Intel Xeon).", "r²SCAN+rVV10 relaxation of a slab in our DFT code (45 atoms): 85 s on 16 vCPUs (Intel Xeon).", "r²SCAN+rVV10 single point of a slab in our DFT code (45 atoms): 71 s on 16 vCPUs (AMD EPYC).", "HSE06 band edges of Bi₂Te₂Se, at listed points and over the zone, in our DFT code (5 atoms): 17 s on 16 vCPUs (Intel Xeon).", "HSE06 band edges of Bi₂Te₂Se over the zone, without and with spin–orbit coupling, each started from r²SCAN, in our DFT code (5 atoms): 172 s on 16 vCPUs (Intel Xeon)."]}